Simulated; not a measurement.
{"material": "Cmcm CaAg(111) on Cmc2₁ Mg₂PN₃(100)", "family": "metals on semiconductors and insulators", "design": {"substrate": "Mg2PN3", "film": "CaAg", "fit": 1}, "method": "One abrupt interface between two stoichiometric slabs in vacuum, at 0 K, with the film strained to the substrate. Indices are on the axes of each space group's standard setting. Each crystal was relaxed beforehand in r²SCAN+rVV10 in VASP. The learned potential PET-MAD ranked its faces and endings, and with D3 chose the arrangement, and but for magnetic metals and some other magnets set the film's thinning and inner displacements and each slab's far face, which DFT holds as they are. r²SCAN+rVV10 in our DFT code (PAW, 480 eV, dipole correction) relaxed up to 6 Å on each side of the interface, and the same atoms of each slab alone, for up to three pairs of endings. The values are those of the pair with the highest work of separation less the cost of its two cuts, which is the potential's less what the bare slabs gain in DFT. Band edges are those of the unstrained bulk crystals in HSE06, plus any spin–orbit shift from r²SCAN in VASP, lined up by the atoms' potentials in each slab's middle, and followed to the interface along any field there.", "check_against_measurements": {"summary": "The barriers were compared with published measurements on 249 pairs, whatever face was measured and with a pair's two barriers related by its measured gap, and were 0.45 eV off for electrons and 0.53 for holes (root mean square), with the largest misses on wide gaps. Their differences between two substrates under one metal beat predicting none, though for electrons only narrowly without the gaps of over 5 eV, but those between two metals on one substrate didn't: they were 0.44 eV off against 0.38, though 70% of those measured at 0.2 eV or more had the right sign. The works were compared with those of 62 pairs, mostly from liquid drops on ceramics or glass and then raised by 28% (the median by which the solid metals' calculated surface energies exceed their liquids' measured surface tensions), and were 0.76 J/m² too high on average, most of all on nitrides, SiC and diamond, and their differences were worse than predicting none (1.04 against 0.54 J/m²). The dipole is unchecked. Where two metals' barriers were calculated to differ by 0.65 eV or more, the measured difference was typically a third of that, so a ranking of metals is the calculation's, and may not hold in real contacts. The 25 electron barriers that were calculated at 0.6 eV or less, with 1.5 eV or more for holes, were 0.5 eV too low on average. About a fifth of the library was added after this comparison: most of its magnets, ordered alloys and semimetals, every crystal of over 24 atoms, and those with Pr, Nd or a noble gas. Eleven electron barriers with those metals, seven of them Cr's, were then 0.77 eV off, or 0.43 without Cr on BN, which was 2.2 eV too low. Three more were stopped unfinished.", "properties": {"electron barrier": {"bar": "missed, with an error in a change of substrate of 0.63 eV, against a bar of 0.40 and 1.31 for predicting no change", "least_change_taken_as_resolved": "0.65 eV"}, "hole barrier": {"bar": "missed, with an error in a change of substrate of 0.80 eV, against a bar of 0.40 and 1.71 for predicting no change", "least_change_taken_as_resolved": "0.8 eV"}}, "failed": {"a barrier's change between two metals on one substrate": "an error of 0.44 eV, against a bar of 0.40 and 0.38 for predicting no change", "work of separation": "an error in a change of 1.04 J/m², against a bar of 0.45 and 0.54 for predicting no change"}}, "known_limit": "Against measurements of liquid metals on crystals with a gap, this method's works of separation did worse than predicting no change. They are those of ideal, clean faces, and can be many times the measured ones, above all on diamond, SiC and nitrides.", "warnings": ["Nothing tests how far the two crystals would react in time, or whether this interface could be grown. Other faces, endings or oxygen contents can give very different values."], "caution": "Some of these results are doubtful; see the notes after them.", "substrate": {"formula": "Mg2PN3", "space_group": "Cmc2_1", "lattice_lengths_A": [9.699, 5.637, 4.687], "face": "(100)", "cells_in_the_ending": 1, "outer_planes_before_relaxing": "Mg₂N₂, P₂N₂ at 1.6 Å, Mg₂N₂ at 3.1 Å", "on_the_relaxed_bare_face": "each element's outermost atom lies at a depth of 0.0 Å for Mg, 0.1 Å for N and 1.5 Å for P", "hse06_gap_eV": 5.15, "r2scan_rvv10_gap_without_spin_orbit_coupling_eV": 4.32, "spin_orbit_coupling_included": false, "bare_ionisation_energy_eV": 4.45, "bare_electron_affinity_eV": -0.7}, "film": {"formula": "CaAg", "space_group": "Cmcm", "lattice_lengths_A": [3.979, 11.276, 4.695], "face": "(111)", "cells_in_the_ending": 1, "outer_planes_before_relaxing": "CaAg, CaAg at 0.9 Å, CaAg at 3.0 Å", "on_the_relaxed_bare_face": "each element's outermost atom lies at a depth of 0.0 Å for Ag and 0.0 Å for Ca", "note": "The lattice lengths are the unstrained crystal's, and the bare levels the strained film's.", "bare_work_function_eV": 3.21}, "fit": "3 cells of CaAg(111) on 4 of Mg₂PN₃(100), with [3-1-2] along [001], in 105.7 Å² and 240 atoms; the film is strained by +0.5% and −2.5% in the plane and +0.5% along its normal", "values": {"electron_barrier_eV": 2.46, "hole_barrier_eV": 2.69, "work_of_separation_J_per_m2": 1.12, "shortest_distance_across_A": 2.32, "interface_dipole_eV": 1.45}, "standard_errors": {}, "definitions": {"electron_barrier_eV": "The substrate's conduction edge less the Fermi level.", "hole_barrier_eV": "The Fermi level less the substrate's valence edge.", "work_of_separation_J_per_m2": "The energy to part the interface into two relaxed slabs, with the film still strained.", "shortest_distance_across_A": "The shortest distance between an atom of the substrate and one of the film.", "interface_dipole_eV": "How far joining raises the film's levels against the substrate's, from where a common vacuum level puts them."}, "search": ["the learned potential PET-MAD, with D3's dispersion, relaxed 32 placings, and has a work of separation of 1.10 J/m² for this one", "Mg₂PN₃ ends, before relaxing and in one cell of its face, in Mg₂N₂, P₂N₂ at 1.6 Å, Mg₂N₂ at 3.1 Å", "CaAg ends, before relaxing and in one cell of its face, in CaAg, CaAg at 0.9 Å, CaAg at 3.0 Å"], "other_endings": [], "bonding": "shortest distance across 2.32 Å (Ca–N, the film's atom first); contacts within 1.17 times their covalent radii and 0.7 Å of both atoms' shortest: Ca–N 6.6 per nm² at 2.32–2.68 Å, Ag–N 0.9 per nm² at 2.43 Å, Ag–Mg 6.6 per nm² at 2.82–3.03 Å, Ca–Mg 2.8 per nm² at 2.94–3.23 Å", "structure": {"cell_A": [[-9.373, 0.0, 0.0], [-4.687, -11.274, 0.0], [0.0, 0.0, 43.2]], "symbols": "Mg Mg N N P P N N N N Mg Mg Mg Mg N N P P N N N N Mg Mg Mg Mg N N P P N N N N Mg Mg Mg Mg N N P P N N N N Mg Mg Mg Mg N N P P N N N N Mg Mg Mg Mg N N P P N N N N Mg Mg Mg Mg N N P P N N N N Mg Mg Mg Mg N N P P N N N N Mg Mg Mg Mg N N P P N N N N Mg Mg Mg Mg N N P P N N N N Mg Mg Mg Mg N N P P N N N N Mg Mg Mg Mg N N P P N N N N Mg Mg Mg Mg N N P P N N N N Mg Mg Mg Mg N N P P N N N N Mg Mg Mg Mg N N P P N N N N Mg Mg Mg Mg N N P P N N N N Mg Mg Ag Ca Ca Ag Ag Ca Ca Ag Ag Ca Ca Ag Ag Ca Ca Ag Ag Ca Ca Ag Ag Ca Ca Ag Ag Ca Ca Ag Ag Ca Ca Ag Ag Ca Ca Ag Ag Ca Ca Ag Ag Ca Ca Ag Ag Ca Ca Ag", "substrate_atoms": 192, "positions_from_the_learned_potential_A": [[-6.99, -3.74, 7.01], [-4.65, -1.89, 7.02], [-4.9, -3.91, 7.12], [-7.24, -1.73, 7.12], [-6.93, -0.93, 8.49], [-9.27, -4.7, 8.49], [-5.26, -0.61, 8.51], [-7.6, -5.02, 8.51], [-7.26, -1.71, 9.88], [-4.92, -3.92, 9.87], [-4.7, -1.88, 10.1], [-7.04, -3.76, 10.1], [-7.04, -0.94, 11.78], [-4.69, -4.7, 11.78], [-4.92, -1.11, 12.0], [-7.27, -4.53, 12.0], [-6.93, -3.73, 13.36], [-9.27, -1.91, 13.36], [-5.27, -3.44, 13.36], [-7.61, -2.2, 13.36], [-7.27, -4.53, 14.72], [-4.92, -1.11, 14.72], [-4.69, -4.7, 14.95], [-7.04, -0.94, 14.95], [-7.04, -3.75, 16.63], [-4.69, -1.88, 16.63], [-4.92, -3.93, 16.85], [-7.27, -1.71, 16.85], [-6.93, -0.91, 18.21], [-9.27, -4.72, 18.21], [-5.27, -0.62, 18.21], [-7.61, -5.02, 18.21], [-7.27, -1.71, 19.57], [-4.92, -3.93, 19.57], [-4.69, -1.89, 19.8], [-7.01, -3.75, 19.75], [-7.04, -0.95, 21.46], [-4.75, -4.75, 21.46], [-4.93, -1.16, 21.77], [-7.21, -4.57, 21.62], [-6.97, -3.8, 23.03], [-9.26, -1.93, 22.98], [-5.29, -3.55, 23.12], [-7.6, -2.24, 23.0], [-7.55, -4.62, 24.3], [-4.96, -1.28, 24.53], [-4.48, -4.73, 24.65], [-7.04, -1.02, 24.66], [-2.31, -3.74, 7.01], [-9.34, -1.89, 7.02], [-9.59, -3.91, 7.12], [-2.56, -1.73, 7.12], [-2.24, -0.93, 8.49], [-4.58, -4.7, 8.49], [-0.57, -0.61, 8.51], [-2.92, -5.02, 8.51], [-2.58, -1.71, 9.88], [-9.6, -3.92, 9.87], [-9.38, -1.88, 10.1], [-2.35, -3.76, 10.1], [-2.35, -0.94, 11.78], [-9.38, -4.7, 11.78], [-9.61, -1.11, 12.0], [-2.58, -4.53, 12.0], [-2.24, -3.73, 13.36], [-4.59, -1.91, 13.36], [-9.95, -3.44, 13.36], [-2.92, -2.2, 13.36], [-2.58, -4.53, 14.72], [-9.61, -1.11, 14.72], [-9.38, -4.7, 14.95], [-2.35, -0.94, 14.95], [-2.35, -3.75, 16.63], [-9.38, -1.88, 16.63], [-9.61, -3.93, 16.85], [-2.58, -1.71, 16.85], [-2.24, -0.91, 18.21], [-4.59, -4.72, 18.21], [-0.58, -0.62, 18.21], [-2.92, -5.02, 18.21], [-2.58, -1.71, 19.57], [-9.61, -3.93, 19.57], [-9.38, -1.88, 19.77], [-2.35, -3.75, 19.75], [-2.34, -0.99, 21.5], [-9.3, -4.71, 21.37], [-9.6, -1.1, 21.66], [-2.64, -4.54, 21.58], [-2.23, -3.79, 22.94], [-4.61, -2.01, 23.12], [-9.96, -3.45, 22.91], [-2.94, -2.28, 23.11], [-2.41, -4.75, 24.22], [-9.56, -1.19, 24.39], [-9.56, -5.06, 24.13], [-2.29, -1.07, 24.72], [-6.99, -9.38, 7.01], [-4.65, -7.53, 7.02], [-4.9, -9.54, 7.12], [-7.24, -7.36, 7.12], [-6.93, -6.57, 8.49], [-9.27, -10.34, 8.49], [-5.26, -6.25, 8.51], [-7.6, -10.66, 8.51], [-7.26, -7.35, 9.88], [-4.92, -9.56, 9.87], [-4.7, -7.51, 10.1], [-7.04, -9.4, 10.1], [-7.04, -6.57, 11.78], [-4.69, -10.34, 11.78], [-4.92, -6.75, 12.0], [-7.27, -10.16, 12.0], [-6.93, -9.37, 13.36], [-9.27, -7.54, 13.36], [-5.27, -9.08, 13.36], [-7.61, -7.84, 13.36], [-7.27, -10.16, 14.72], [-4.92, -6.75, 14.72], [-4.69, -10.34, 14.95], [-7.04, -6.57, 14.95], [-7.04, -9.39, 16.63], [-4.69, -7.52, 16.63], [-4.92, -9.56, 16.85], [-7.27, -7.35, 16.85], [-6.93, -6.55, 18.21], [-9.27, -10.36, 18.21], [-5.27, -6.26, 18.21], [-7.61, -10.65, 18.21], [-7.27, -7.35, 19.57], [-4.92, -9.56, 19.57], [-4.69, -7.53, 19.79], [-7.02, -9.4, 19.78], [-7.03, -6.64, 21.49], [-4.74, -10.33, 21.49], [-4.93, -6.83, 21.75], [-7.2, -10.19, 21.7], [-6.92, -9.45, 23.12], [-9.25, -7.65, 23.15], [-5.25, -9.16, 23.21], [-7.59, -7.91, 23.1], [-7.38, -10.29, 24.42], [-4.86, -6.78, 24.5], [-4.59, -10.43, 24.81], [-6.96, -6.56, 24.58], [-11.68, -9.38, 7.01], [-9.34, -7.53, 7.02], [-9.59, -9.54, 7.12], [-11.93, -7.36, 7.12], [-11.61, -6.57, 8.49], [-4.58, -10.34, 8.49], [-9.95, -6.25, 8.51], [-12.29, -10.66, 8.51], [-11.95, -7.35, 9.88], [-9.6, -9.56, 9.87], [-9.38, -7.51, 10.1], [-11.73, -9.4, 10.1], [-11.72, -6.57, 11.78], [-9.38, -10.34, 11.78], [-9.61, -6.75, 12.0], [-11.95, -10.16, 12.0], [-11.62, -9.37, 13.36], [-4.59, -7.54, 13.36], [-9.95, -9.08, 13.36], [-12.3, -7.84, 13.36], [-11.95, -10.16, 14.72], [-9.61, -6.75, 14.72], [-9.38, -10.34, 14.95], [-11.72, -6.57, 14.95], [-11.72, -9.39, 16.63], [-9.38, -7.52, 16.63], [-9.61, -9.56, 16.85], [-11.95, -7.35, 16.85], [-11.62, -6.55, 18.21], [-4.59, -10.36, 18.21], [-9.95, -6.26, 18.21], [-12.3, -10.65, 18.21], [-11.95, -7.35, 19.57], [-9.61, -9.56, 19.57], [-9.4, -7.51, 19.83], [-11.74, -9.41, 19.8], [-11.74, -6.59, 21.53], [-9.31, -10.39, 21.41], [-9.6, -6.68, 21.87], [-12.0, -10.2, 21.7], [-11.6, -9.42, 23.05], [-4.57, -7.61, 23.13], [-9.94, -9.14, 22.94], [-12.28, -7.9, 23.13], [-11.81, -10.22, 24.46], [-9.6, -7.03, 24.62], [-9.45, -10.55, 24.4], [-11.73, -6.72, 24.79], [-4.57, -0.7, 36.19], [-1.76, -2.02, 36.06], [-7.33, -2.07, 35.48], [-4.54, -3.37, 35.3], [-11.79, -10.96, 33.38], [-4.3, -0.99, 33.18], [-0.49, -1.02, 32.55], [-7.06, -2.34, 32.34], [-4.96, -2.47, 30.32], [-11.52, -11.23, 30.32], [-7.87, -11.24, 29.85], [-9.63, -8.8, 29.17], [-7.46, -1.17, 27.61], [-4.81, -1.97, 26.86], [-7.43, -9.72, 26.69], [-1.99, -1.34, 27.5], [-9.25, -4.46, 36.19], [-6.44, -5.78, 36.06], [-2.64, -5.82, 35.48], [-9.22, -7.13, 35.3], [-2.41, -3.44, 33.38], [-8.99, -4.74, 33.18], [-5.17, -4.78, 32.55], [-11.75, -6.09, 32.34], [-9.75, -6.21, 30.29], [-2.15, -3.74, 29.87], [-7.63, -3.79, 29.58], [-9.5, -1.38, 29.52], [-2.59, -3.92, 26.59], [-9.07, -6.63, 26.97], [-9.21, -2.78, 26.11], [-6.67, -4.57, 26.75], [-4.57, -8.22, 36.19], [-11.13, -9.54, 36.06], [-7.33, -9.58, 35.48], [-4.54, -10.89, 35.3], [-7.1, -7.2, 33.38], [-4.3, -8.5, 33.18], [-9.86, -8.54, 32.55], [-7.06, -9.85, 32.34], [-5.06, -9.98, 30.45], [-6.93, -7.48, 30.15], [-12.57, -7.71, 29.99], [-4.75, -4.92, 28.79], [-4.77, -10.37, 27.73], [-11.44, -9.58, 26.76], [-4.93, -7.24, 26.83], [-11.7, -6.29, 27.77]], "relaxed_positions_A": [[-6.99, -3.74, 7.01], [-4.65, -1.89, 7.02], [-4.9, -3.91, 7.12], [-7.24, -1.73, 7.12], [-6.93, -0.93, 8.49], [-9.27, -4.7, 8.49], [-5.26, -0.61, 8.51], [-7.6, -5.02, 8.51], [-7.26, -1.71, 9.88], [-4.92, -3.92, 9.87], [-4.7, -1.88, 10.1], [-7.04, -3.76, 10.1], [-7.04, -0.94, 11.78], [-4.69, -4.7, 11.78], [-4.92, -1.11, 12.0], [-7.27, -4.53, 12.0], [-6.93, -3.73, 13.36], [-9.27, -1.91, 13.36], [-5.27, -3.44, 13.36], [-7.61, -2.2, 13.36], [-7.27, -4.53, 14.72], [-4.92, -1.11, 14.72], [-4.69, -4.7, 14.95], [-7.04, -0.94, 14.95], [-7.04, -3.75, 16.63], [-4.69, -1.88, 16.63], [-4.92, -3.93, 16.85], [-7.27, -1.71, 16.85], [-6.93, -0.91, 18.21], [-9.27, -4.72, 18.21], [-5.27, -0.62, 18.21], [-7.61, -5.02, 18.21], [-7.27, -1.71, 19.57], [-4.92, -3.93, 19.57], [-4.7, -1.89, 19.82], [-7.01, -3.75, 19.77], [-7.06, -0.95, 21.48], [-4.77, -4.72, 21.49], [-4.94, -1.17, 21.77], [-7.2, -4.54, 21.65], [-6.99, -3.78, 23.08], [-9.27, -1.91, 23.0], [-5.3, -3.54, 23.19], [-7.6, -2.21, 23.05], [-7.61, -4.57, 24.34], [-4.91, -1.24, 24.54], [-4.5, -4.75, 24.74], [-6.99, -0.94, 24.67], [-2.31, -3.74, 7.01], [-9.34, -1.89, 7.02], [-9.59, -3.91, 7.12], [-2.56, -1.73, 7.12], [-2.24, -0.93, 8.49], [-4.58, -4.7, 8.49], [-0.57, -0.61, 8.51], [-2.92, -5.02, 8.51], [-2.58, -1.71, 9.88], [-9.6, -3.92, 9.87], [-9.38, -1.88, 10.1], [-2.35, -3.76, 10.1], [-2.35, -0.94, 11.78], [-9.38, -4.7, 11.78], [-9.61, -1.11, 12.0], [-2.58, -4.53, 12.0], [-2.24, -3.73, 13.36], [-4.59, -1.91, 13.36], [-9.95, -3.44, 13.36], [-2.92, -2.2, 13.36], [-2.58, -4.53, 14.72], [-9.61, -1.11, 14.72], [-9.38, -4.7, 14.95], [-2.35, -0.94, 14.95], [-2.35, -3.75, 16.63], [-9.38, -1.88, 16.63], [-9.61, -3.93, 16.85], [-2.58, -1.71, 16.85], [-2.24, -0.91, 18.21], [-4.59, -4.72, 18.21], [-0.58, -0.62, 18.21], [-2.92, -5.02, 18.21], [-2.58, -1.71, 19.57], [-9.61, -3.93, 19.57], [-9.38, -1.88, 19.78], [-2.36, -3.75, 19.76], [-2.35, -0.98, 21.51], [-9.3, -4.69, 21.39], [-9.6, -1.11, 21.65], [-2.66, -4.52, 21.59], [-2.25, -3.78, 22.95], [-4.61, -1.99, 23.15], [-9.97, -3.44, 22.92], [-2.94, -2.27, 23.1], [-2.44, -4.76, 24.22], [-9.58, -1.16, 24.39], [-9.63, -5.06, 24.16], [-2.31, -1.07, 24.74], [-6.99, -9.38, 7.01], [-4.65, -7.53, 7.02], [-4.9, -9.54, 7.12], [-7.24, -7.36, 7.12], [-6.93, -6.57, 8.49], [-9.27, -10.34, 8.49], [-5.26, -6.25, 8.51], [-7.6, -10.66, 8.51], [-7.26, -7.35, 9.88], [-4.92, -9.56, 9.87], [-4.7, -7.51, 10.1], [-7.04, -9.4, 10.1], [-7.04, -6.57, 11.78], [-4.69, -10.34, 11.78], [-4.92, -6.75, 12.0], [-7.27, -10.16, 12.0], [-6.93, -9.37, 13.36], [-9.27, -7.54, 13.36], [-5.27, -9.08, 13.36], [-7.61, -7.84, 13.36], [-7.27, -10.16, 14.72], [-4.92, -6.75, 14.72], [-4.69, -10.34, 14.95], [-7.04, -6.57, 14.95], [-7.04, -9.39, 16.63], [-4.69, -7.52, 16.63], [-4.92, -9.56, 16.85], [-7.27, -7.35, 16.85], [-6.93, -6.55, 18.21], [-9.27, -10.36, 18.21], [-5.27, -6.26, 18.21], [-7.61, -10.65, 18.21], [-7.27, -7.35, 19.57], [-4.92, -9.56, 19.57], [-4.69, -7.52, 19.81], [-7.03, -9.4, 19.8], [-7.03, -6.62, 21.5], [-4.74, -10.34, 21.5], [-4.92, -6.81, 21.75], [-7.22, -10.2, 21.71], [-6.92, -9.44, 23.12], [-9.26, -7.63, 23.15], [-5.26, -9.15, 23.18], [-7.6, -7.89, 23.08], [-7.35, -10.25, 24.46], [-4.94, -6.79, 24.5], [-4.63, -10.42, 24.84], [-7.08, -6.54, 24.65], [-11.68, -9.38, 7.01], [-9.34, -7.53, 7.02], [-9.59, -9.54, 7.12], [-11.93, -7.36, 7.12], [-11.61, -6.57, 8.49], [-4.58, -10.34, 8.49], [-9.95, -6.25, 8.51], [-12.29, -10.66, 8.51], [-11.95, -7.35, 9.88], [-9.6, -9.56, 9.87], [-9.38, -7.51, 10.1], [-11.73, -9.4, 10.1], [-11.72, -6.57, 11.78], [-9.38, -10.34, 11.78], [-9.61, -6.75, 12.0], [-11.95, -10.16, 12.0], [-11.62, -9.37, 13.36], [-4.59, -7.54, 13.36], [-9.95, -9.08, 13.36], [-12.3, -7.84, 13.36], [-11.95, -10.16, 14.72], [-9.61, -6.75, 14.72], [-9.38, -10.34, 14.95], [-11.72, -6.57, 14.95], [-11.72, -9.39, 16.63], [-9.38, -7.52, 16.63], [-9.61, -9.56, 16.85], [-11.95, -7.35, 16.85], [-11.62, -6.55, 18.21], [-4.59, -10.36, 18.21], [-9.95, -6.26, 18.21], [-12.3, -10.65, 18.21], [-11.95, -7.35, 19.57], [-9.61, -9.56, 19.57], [-9.41, -7.51, 19.85], [-11.75, -9.4, 19.81], [-11.78, -6.56, 21.54], [-9.34, -10.4, 21.43], [-9.62, -6.67, 21.87], [-12.01, -10.19, 21.71], [-11.61, -9.4, 23.06], [-4.6, -7.6, 23.13], [-9.94, -9.13, 22.95], [-12.3, -7.88, 23.12], [-11.8, -10.17, 24.48], [-9.58, -7.02, 24.62], [-9.44, -10.48, 24.47], [-11.75, -6.75, 24.81], [-4.38, -0.69, 36.29], [-1.57, -2.01, 36.16], [-7.14, -2.05, 35.58], [-4.35, -3.36, 35.4], [-11.6, -10.95, 33.48], [-4.11, -0.98, 33.28], [-0.3, -1.01, 32.66], [-6.87, -2.33, 32.44], [-4.86, -2.48, 30.43], [-11.39, -11.22, 30.38], [-7.68, -11.23, 29.91], [-9.49, -8.84, 29.25], [-7.52, -1.07, 27.65], [-4.81, -1.99, 26.94], [-7.45, -9.73, 26.72], [-1.81, -1.34, 27.5], [-9.06, -4.45, 36.29], [-6.25, -5.77, 36.16], [-2.45, -5.81, 35.58], [-9.03, -7.12, 35.4], [-2.22, -3.43, 33.48], [-8.8, -4.73, 33.28], [-4.98, -4.77, 32.66], [-11.56, -6.08, 32.44], [-9.61, -6.22, 30.38], [-2.06, -3.74, 29.8], [-7.6, -3.7, 29.66], [-9.45, -1.28, 29.64], [-2.29, -3.79, 26.45], [-9.19, -6.62, 27.09], [-8.89, -2.86, 25.97], [-6.56, -4.73, 26.96], [-4.38, -8.21, 36.29], [-10.94, -9.53, 36.16], [-7.14, -9.57, 35.58], [-4.35, -10.87, 35.4], [-6.91, -7.19, 33.48], [-4.11, -8.49, 33.28], [-9.67, -8.53, 32.66], [-6.87, -9.84, 32.44], [-4.9, -9.89, 30.51], [-6.8, -7.42, 30.24], [-12.36, -7.62, 29.98], [-4.78, -5.02, 29.07], [-4.79, -10.29, 27.78], [-11.48, -9.54, 26.8], [-5.03, -7.33, 26.82], [-11.96, -6.15, 27.59]], "largest_force_eV_per_A": 0.077}, "notes_on_the_results": {"warnings": ["The joined cell has rearranged, moving an atom of Ag in CaAg by 2.7 Å, and another search could end elsewhere.", "In the joined cell, through much of the slab of CaAg, some distances between neighbours have changed by about 0.3 Å beyond any strain, so it may no longer have the structure that is named."]}, "run_times": ["structure search with the learned potential PET-MAD and D3 (240 atoms): 1,111 s on 16 vCPUs (AMD EPYC).", "r²SCAN+rVV10 potentials and edges of a bulk crystal in our DFT code (12 atoms): 14 s on 16 vCPUs (Intel Xeon).", "HSE06 band edges of a bulk crystal in our DFT code (12 atoms): 14 s on 16 vCPUs (AMD EPYC).", "r²SCAN+rVV10 relaxation of a slab in our DFT code, 3 runs (48 to 240 atoms): 35 to 929 s each on 16 vCPUs (AMD EPYC).", "r²SCAN+rVV10 single point of a slab in our DFT code (240 atoms): 683 s on 60 vCPUs (Intel Xeon).", "r²SCAN+rVV10 single point of a slab in our DFT code, 2 runs (48 to 192 atoms): 164 to 215 s each on 16 vCPUs (AMD EPYC)."]}